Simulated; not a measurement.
{"property": "how strain changes a point defect's energies", "host": "silicon", "formula": "Si", "defect": "Al on a site of Si paired with Ga on a site of Si", "symbol": "Al_Si–Ga_Si", "method": "Plane-wave PAW DFT, in a supercell of 256 sites with one k-point away from Γ, Gaussian smearing of 0.01 eV and no symmetry, at 0 K and without vibrations, dispersion or spin–orbit coupling. Each charge starts from its own lowest site, structure and spin, which a search of many sites, rebonded shapes and random moves had found in r²SCAN and HSE06, without strain and with an older build. HSE06 relaxed the atoms to 0.005 eV/Å without strain, and to 0.01 at each strain of the series. DD-r²SCAN and r²SCAN each moved the atoms again, without strain. Each method has its own lattice and elastic constants, and its cutoff's middle is 390 eV in HSE06, 450 eV in DD-r²SCAN and 450 eV in r²SCAN. DD-r²SCAN is a dielectric-dependent global hybrid on r²SCAN, whose 8.5% of exact exchange is the inverse of r²SCAN's optical permittivity. G₀W₀ gives only the slope of the host's gap, on r²SCAN's orbitals and lattice and among 6×6×6 k-points, and warned that its gap or screening isn't converged. Each relaxed cell was searched for lower electronic states, with an open shell's net spin held. A strained one starts from the unstrained structure and magnetic order, so another form may come lower under strain. Dipoles come from the stress less the perfect supercell's, averaged over the defect's own symmetry. Charged formation energies have Kumagai and Oba's correction, with r²SCAN's static permittivity and its slope in the strain. Their dipoles take the band edge's own slope, in place of the program's estimated offset.", "known_error": "Against measurements, and as a share of their mean size, HSE06 missed the volumes of 12 dopants in Si, Ge, GaAs and diamond by 20% on average, the pressure shifts of 16 levels in Si, Ge, GaAs and InP by 19%, and the traceless dipoles of 6 defects in Si and diamond by 26%, with every clear sign right. Most of those levels' shifts are largely the band's own. No other host was checked, and so no oxide or nitride.", "definitions": "Strain and stress are positive in tension. The conventional cell's a lies along x and its b in the plane of x and y, and tensors are listed as xx, yy, zz, yz, xz and xy. The elastic dipole is minus the formation energy's slope in the strain, with the atoms' chemical potentials fixed. The relaxation volume is that energy's slope in the pressure, where 1 Å³ is 6.24 meV/GPa. It's the crystal's change of volume at a fixed number of sites. An atom's listed neighbours are only its nearest, and may leave out bonds that are over about a tenth longer. A charged defect's values depend on where its electrons go, and have the Fermi level tied to the valence band's top unless they name the conduction band. Where a strain splits either edge, dipoles and slopes take its mean, while the series takes the highest valence state and the lowest conduction one. Under biaxial strain the crystal is a film on the named plane with a free face, and under uniaxial stress a bar along the named direction with free sides, both by linear elasticity. Slopes are for the printed orientation under each equivalent plane or direction. The series takes at each sign the one that lowers the energy most, as if the defect could turn. Each charge is oriented and turned by itself, so the difference of two charges' printed slopes needn't be a level's.", "notes": ["At the charge -2: In the search this pair lay above its separated parts at every Fermi level, so it isn't bound, and would last only while they can't move."], "host_crystal": {"space_group": "Fd-3m", "a_b_c_Å": {"HSE06": [5.439, 5.439, 5.439], "DD-r²SCAN": [5.438, 5.438, 5.438], "r²SCAN": [5.444, 5.444, 5.444]}, "volume_per_atom_Å3": {"HSE06": 20.11, "DD-r²SCAN": 20.1, "r²SCAN": 20.17}, "bulk_modulus_GPa": {"HSE06": 98, "DD-r²SCAN": 99, "r²SCAN": 97}, "elastic_constants_in_HSE06_GPa": {"C11": 169, "C12": 63, "C44": 81}, "band_gap_eV": {"HSE06": 1.14, "DD-r²SCAN": 1.13, "r²SCAN": 0.77}, "gap_under_pressure_meV_per_GPa": {"HSE06": -17.8, "DD-r²SCAN": -17.0, "r²SCAN": -17.7, "G₀W₀": -15.4}, "dipole_to_add_per_unit_charge_for_the_conduction_band_in_HSE06_eV": [-1.7, -1.7, -1.7, 0.0, 0.0, 0.0]}, "states": [{"charge": 0, "net_spin_μB": 0, "structure_in_HSE06": {"point_group_within_0.04_Å": "3m", "in_words": "One Ga has 3 Si at 2.36 Å, and lies 0.36 Å from a site of Si, which in the perfect crystal has 4 neighbours at a mean 2.35 Å. One Al has 3 Si at 2.39 Å, and lies 0.29 Å from a site of Si, which in the perfect crystal has 4 neighbours at a mean 2.35 Å.", "nearest_atoms_Å": ["Al -0.86 0.86 0.86", "Ga 0.86 -0.86 -0.86", "Si -0.81 -2.04 -2.04", "Si 2.04 0.81 -2.04", "Si 2.04 -2.04 0.81", "Si 0.78 2.09 2.09", "Si -2.09 2.09 -0.78", "Si -2.09 -0.78 2.09"]}, "Bader_charges_and_volumes_in_HSE06": "Ga +0.17 e and 20.9 Å³; Al +1.76 e and 10.3 Å³", "elastic_dipole_eV": {"HSE06": [6.7, 6.7, 6.7, -3.9, 3.9, 3.9], "DD-r²SCAN": [6.1, 6.1, 6.1, -4.2, 4.2, 4.2], "r²SCAN": [5.7, 5.7, 5.7, -4.4, 4.4, 4.4]}, "relaxation_volume_Å3": {"HSE06": 10.9, "DD-r²SCAN": 9.9, "r²SCAN": 9.4}, "slopes_of_the_formation_energy": {"meV_per_%_of_biaxial_strain": {"(0 0 1), (0 1 0), (1 0 0)": {"HSE06": -84, "DD-r²SCAN": -78, "r²SCAN": -72}}, "meV_per_%_of_strain_under_uniaxial_stress": {"[1 1 0], [1 0 1], [0 1 -1]": {"HSE06": -81, "DD-r²SCAN": -81, "r²SCAN": -80}, "[1 -1 0], [1 0 -1], [0 1 1]": {"HSE06": 3, "DD-r²SCAN": 9, "r²SCAN": 13}}}}, {"charge": -1, "net_spin_μB": 1, "structure_in_HSE06": {"point_group_within_0.04_Å": "3m", "in_words": "One Ga has 3 Si at 2.37 Å and 1 Al at 2.61 Å, and lies 0.18 Å from a site of Si, which in the perfect crystal has 4 neighbours at a mean 2.35 Å. One Al has 3 Si at 2.41 Å and 1 Ga at 2.61 Å, and lies on a site of Si, which in the perfect crystal has 4 neighbours at a mean 2.35 Å. The largest moments, in μB, are 0.26 on Ga and 0.22 on Al.", "nearest_atoms_Å": ["Al -0.75 0.75 0.75", "Ga 0.75 -0.75 -0.75", "Si -0.78 -2.03 -2.03", "Si 2.03 0.78 -2.03", "Si 2.03 -2.03 0.78", "Si 0.72 2.10 2.10", "Si -2.10 2.10 -0.72", "Si -2.10 -0.72 2.10"]}, "Bader_charges_and_volumes_in_HSE06": "Ga -0.06 e and 21.5 Å³; Al +1.76 e and 9.5 Å³", "elastic_dipole_eV": {"HSE06": [5.6, 5.6, 5.6, -2.4, 2.4, 2.4], "DD-r²SCAN": [5.3, 5.3, 5.3, -2.4, 2.4, 2.4], "r²SCAN": [5.1, 5.1, 5.1, -2.4, 2.4, 2.4]}, "relaxation_volume_Å3": {"HSE06": 9.1, "DD-r²SCAN": 8.6, "r²SCAN": 8.4}, "relaxation_volume_with_the_Fermi_level_at_the_conduction_band_Å3": {"HSE06": 12.0, "DD-r²SCAN": 11.3, "r²SCAN": 11.2}, "slopes_of_the_formation_energy": {"meV_per_%_of_biaxial_strain": {"(0 0 1), (0 1 0), (1 0 0)": {"HSE06": -70, "DD-r²SCAN": -67, "r²SCAN": -64}}, "meV_per_%_of_strain_under_uniaxial_stress": {"[1 1 0], [1 0 1], [0 1 -1]": {"HSE06": -58, "DD-r²SCAN": -57, "r²SCAN": -55}, "[1 -1 0], [1 0 -1], [0 1 1]": {"HSE06": -8, "DD-r²SCAN": -6, "r²SCAN": -5}}}}, {"charge": -2, "net_spin_μB": 0, "structure_in_HSE06": {"point_group_within_0.04_Å": "3m", "in_words": "One Ga has 3 Si at 2.37 Å and 1 Al at 2.41 Å, and lies on a site of Si, which in the perfect crystal has 4 neighbours at a mean 2.35 Å. One Al has 3 Si at 2.41 Å and 1 Ga at 2.41 Å, and lies on a site of Si, which in the perfect crystal has 4 neighbours at a mean 2.35 Å.", "nearest_atoms_Å": ["Ga 0.70 0.70 -0.70", "Al -0.70 -0.70 0.70", "Si 2.06 2.06 0.69", "Si 2.06 -0.69 -2.06", "Si -0.69 2.06 -2.06", "Si 0.69 -2.09 2.09", "Si -2.09 0.69 2.09", "Si -2.09 -2.09 -0.69"]}, "Bader_charges_and_volumes_in_HSE06": "Ga -0.31 e and 22.3 Å³; Al +1.86 e and 8.2 Å³", "elastic_dipole_eV": {"HSE06": [5.2, 5.2, 5.2, 0.1, 0.1, -0.1], "DD-r²SCAN": [4.9, 4.9, 4.9, 0.1, 0.1, -0.1], "r²SCAN": [4.7, 4.7, 4.7, 0.1, 0.1, -0.1]}, "relaxation_volume_Å3": {"HSE06": 8.5, "DD-r²SCAN": 8.0, "r²SCAN": 7.8}, "relaxation_volume_with_the_Fermi_level_at_the_conduction_band_Å3": {"HSE06": 14.2, "DD-r²SCAN": 13.4, "r²SCAN": 13.5}, "slopes_of_the_formation_energy": {"meV_per_%_of_biaxial_strain": {"(0 0 1), (0 1 0), (1 0 0)": {"HSE06": -66, "DD-r²SCAN": -62, "r²SCAN": -60}}, "meV_per_%_of_strain_under_uniaxial_stress": {"[1 1 0], [1 0 -1], [0 1 -1]": {"HSE06": -30, "DD-r²SCAN": -29, "r²SCAN": -27}, "[1 -1 0], [0 1 1], [1 0 1]": {"HSE06": -31, "DD-r²SCAN": -30, "r²SCAN": -29}}}}], "levels": [{"transition": "(0/-1)", "above_the_valence_band_eV": {"HSE06": 0.5, "DD-r²SCAN": 0.4, "r²SCAN": 0.25}, "growth_of_its_distance_from_the_valence_band_meV_per_GPa": {"HSE06": -11, "DD-r²SCAN": -9, "r²SCAN": -7}, "growth_of_its_distance_from_the_conduction_band_meV_per_GPa": {"HSE06": -6, "DD-r²SCAN": -9, "r²SCAN": -11}}, {"transition": "(-1/-2)", "above_the_valence_band_eV": {"HSE06": 0.96, "DD-r²SCAN": 0.93, "r²SCAN": 0.73}, "growth_of_its_distance_from_the_valence_band_meV_per_GPa": {"HSE06": -4, "DD-r²SCAN": -4, "r²SCAN": -4}, "growth_of_its_distance_from_the_conduction_band_meV_per_GPa": {"HSE06": -14, "DD-r²SCAN": -13, "r²SCAN": -14}}], "agreement_of_the_methods": "Each of the defect's volumes and slopes has 3 methods. Of the 16 that aren't close to zero, they agree on every sign, and their range is a median 8% of the largest size. They agree on the order of the charges' volumes.", "series_in_HSE06": {"hydrostatic_pressure": {"volume_change_%": [-1.5, 0.0, 1.5], "pressure_GPa": [1.52, 0.0, -1.42], "band_gap_eV": [1.109, 1.136, 1.162], "charge_0": {"change_in_formation_energy_meV": [99, 0, -102], "mean_distance_from_Ga_to_its_3_nearest_Si_Å": [2.353, 2.363, 2.374], "mean_distance_from_Al_to_its_3_nearest_Si_Å": [2.384, 2.394, 2.403]}, "charge_-1": {"change_in_formation_energy_meV": [83, 0, -84], "mean_distance_from_Ga_to_its_3_nearest_Si_Å": [2.359, 2.371, 2.383], "mean_distance_from_Al_to_its_3_nearest_Si_Å": [2.397, 2.408, 2.419]}, "charge_-2": {"change_in_formation_energy_meV": [78, 0, -79], "mean_distance_from_Ga_to_its_3_nearest_Si_Å": [2.359, 2.371, 2.383], "mean_distance_from_Al_to_its_3_nearest_Si_Å": [2.397, 2.409, 2.421]}, "(0/-1)_above_the_valence_band_eV": [0.48, 0.496, 0.513], "(-1/-2)_above_the_valence_band_eV": [0.956, 0.962, 0.967]}, "biaxial_strain_on_(0 0 1)_unless_another_is_named": {"strain_%": [-2.0, -1.0, 0.0, 1.0, 2.0], "stress_GPa": [-3.92, -1.9, 0.0, 1.8, 3.49], "volume_change_per_unit_strain": 1.26, "band_gap_eV": [0.89, 1.015, 1.136, 0.965, 0.799], "rise_of_the_valence_top_beyond_its_mean_slope_meV": [97, 46, 0, 86, 169], "what_spin–orbit_coupling_would_add_to_that_rise_meV": [0, 0, 0, -14, -16], "charge_0": {"change_in_formation_energy_meV": [93, 67, 0, -97, -215], "mean_distance_from_Ga_to_its_3_nearest_Si_Å": [2.349, 2.355, 2.363, 2.373, 2.383], "mean_distance_from_Al_to_its_3_nearest_Si_Å": [2.383, 2.387, 2.394, 2.402, 2.411]}, "charge_-1": {"change_in_formation_energy_meV": [12, 17, 0, -162, -334], "mean_distance_from_Ga_to_its_3_nearest_Si_Å": [2.352, 2.361, 2.371, 2.381, 2.392], "mean_distance_from_Al_to_its_3_nearest_Si_Å": [2.391, 2.399, 2.408, 2.418, 2.428]}, "charge_-2": {"change_in_formation_energy_meV": [-71, -28, 0, -240, -479], "mean_distance_from_Ga_to_its_3_nearest_Si_Å": [2.35, 2.36, 2.371, 2.381, 2.392], "mean_distance_from_Al_to_its_3_nearest_Si_Å": [2.39, 2.399, 2.409, 2.419, 2.429]}, "(0/-1)_above_the_valence_band_eV": [0.415, 0.445, 0.496, 0.43, 0.377], "(-1/-2)_above_the_valence_band_eV": [0.879, 0.917, 0.962, 0.885, 0.816], "notes": ["At +2%, (-1/-2) lies in the conduction band, so the charge -2 isn't stable in the gap there, though the supercell holds it."]}, "uniaxial_stress_along_[1 1 0]_unless_another_is_named": {"strain_%": [-1.0, 0.0, 1.0], "stress_GPa": [-1.76, 0.0, 1.7], "volume_change_per_unit_strain": 0.59, "band_gap_eV": [1.027, 1.136, 1.048], "rise_of_the_valence_top_beyond_its_mean_slope_meV": [74, 0, 40], "what_spin–orbit_coupling_would_add_to_that_rise_meV": [-13, 0, -5], "charge_0": {"direction": ["[1 -1 0]", null, "[1 1 0]"], "change_in_formation_energy_meV": [-18, 0, -80], "mean_distance_from_Ga_to_its_3_nearest_Si_Å": [2.362, 2.363, 2.37], "mean_distance_from_Al_to_its_3_nearest_Si_Å": [2.393, 2.394, 2.4]}, "charge_-1": {"direction": ["[1 -1 0]", null, "[1 1 0]"], "change_in_formation_energy_meV": [-73, 0, -98], "mean_distance_from_Ga_to_its_3_nearest_Si_Å": [2.368, 2.371, 2.377], "mean_distance_from_Al_to_its_3_nearest_Si_Å": [2.406, 2.408, 2.414]}, "charge_-2": {"direction": ["[1 1 0]", null, "[1 -1 0]"], "change_in_formation_energy_meV": [-119, 0, -112], "mean_distance_from_Ga_to_its_3_nearest_Si_Å": [2.367, 2.371, 2.377], "mean_distance_from_Al_to_its_3_nearest_Si_Å": [2.405, 2.409, 2.415]}, "(0/-1)_above_the_valence_band_eV": [0.441, 0.496, 0.478], "(-1/-2)_above_the_valence_band_eV": [0.916, 0.962, 0.948]}}, "run_times": ["HSE06 relaxation and search for lower states of the perfect supercell, in the DFT code (256 atoms): 30 s on one H200.", "HSE06 relaxation and search for lower states, in the DFT code, 3 runs (256 atoms): 39 to 43 s each on one H100.", "HSE06 relaxations and searches for lower states under strain of the perfect supercell, in the DFT code, 2 runs (256 atoms): 59 to 105 s each on one H100.", "HSE06 relaxations and searches for lower states under strain of the perfect supercell, in the DFT code, 2 runs (256 atoms): 61 to 65 s each on one H200.", "HSE06 relaxations and searches for lower states under strain, in the DFT code, 3 runs (256 atoms): 254 to 275 s each on one H100.", "DD-r²SCAN relaxation and search for lower states of the perfect supercell, in the DFT code (256 atoms): 47 s on one H200.", "DD-r²SCAN relaxation and search for lower states, in the DFT code, 3 runs (256 atoms): 51 to 61 s each on one H100.", "r²SCAN relaxation and search for lower states of the perfect supercell, in the DFT code (256 atoms): 158 s on 16 vCPUs (AMD EPYC).", "r²SCAN relaxation and search for lower states, in the DFT code, 3 runs (256 atoms): 359 to 478 s each on 16 vCPUs (AMD EPYC, Intel Xeon)."]}